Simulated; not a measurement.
{"material": "P4₂/nmc ZrO₂(001) on I4/mmm Ba₂HfS₄(001)", "family": "junctions of semiconductors and insulators", "design": {"substrate": "Ba2HfS4", "film": "ZrO2 P4_2/nmc", "fit": 1}, "method": "One abrupt interface between two stoichiometric slabs in vacuum, at 0 K, with the film strained to the substrate. Indices are on the axes of each space group's standard setting. Each crystal was relaxed beforehand in r²SCAN+rVV10 in VASP. The learned potential PET-MAD ranked its faces and endings, and with D3 chose the arrangement, and but for magnetic metals and some other magnets set the film's thinning and inner displacements and each slab's far face, which DFT holds as they are. r²SCAN+rVV10 in our DFT code (PAW, 480 eV, dipole correction) relaxed up to 6 Å on each side of the interface, and the same atoms of each slab alone, for up to three pairs of endings. The values are those of the pair with the highest work of separation less the cost of its two cuts, which is the potential's less what the bare slabs gain in DFT. Band edges are those of the unstrained bulk crystals in HSE06, plus any spin–orbit shift from r²SCAN in VASP, lined up by the atoms' potentials in each slab's middle, and followed to the interface along any field there.", "check_against_measurements": {"summary": "The valence offsets were compared with published measurements on 103 pairs, whatever face was measured, and the conduction offsets on 40, many of them derived from measured gaps. They were 0.91 and 0.93 eV off (root mean square). Half of the valence offsets were within 0.38 eV, but 19 missed by over 1 eV, and the worst by 3.9 eV. Sorted afterwards, those with a face that is said to be made neutral by a partly filled plane, or with a warning of a field, did no better than predicting no change, and those with a gap of over 6 eV were about 1.2 eV off. The work and the dipole are unchecked. About a fifth of the library was added after this comparison: most of its magnets, ordered alloys and semimetals, every crystal of over 24 atoms, and those with Pr, Nd or a noble gas.", "properties": {"valence offset": {"bar": "missed, with a mean error in a change of 0.92 eV, against a bar of 0.35 and 1.76 for predicting no change", "least_change_taken_as_resolved": "0.95 eV"}, "conduction offset": {"bar": "missed, with a mean error in a change of 0.70 eV, against a bar of 0.35 and 1.42 for predicting no change", "least_change_taken_as_resolved": "0.95 eV"}}}, "known_limit": "Our DFT code often warns that a k-mesh, which is shifted off Γ, lacks the crystal's symmetry. For 107 bulk crystals with that warning, the HSE06 gaps were within 0.1 eV of VASP's. Its effect on the slabs is untested.", "warnings": ["Nothing tests how far the two crystals would react in time, or whether this interface could be grown. Other faces, endings or oxygen contents can give very different values."], "substrate": {"formula": "Ba2HfS4", "space_group": "I4/mmm", "lattice_lengths_A": [4.922, 4.922, 15.737], "face": "(001)", "cells_in_the_ending": 1, "outer_planes_before_relaxing": "S, Ba at 0.3 Å, HfS₂ at 2.6 Å", "on_the_relaxed_bare_face": "each element's outermost atom lies at a depth of 0.0 Å for S, 0.4 Å for Ba and 2.5 Å for Hf", "hse06_gap_eV": 1.62, "r2scan_rvv10_gap_without_spin_orbit_coupling_eV": 1.15, "spin_orbit_coupling_included": true, "bare_ionisation_energy_eV": 4.91, "bare_electron_affinity_eV": 3.28}, "film": {"formula": "ZrO2", "space_group": "P4_2/nmc", "lattice_lengths_A": [3.596, 3.596, 5.201], "face": "(001)", "cells_in_the_ending": 1, "outer_planes_before_relaxing": "O, Zr at 1.0 Å, O at 2.1 Å, O at 2.6 Å", "on_the_relaxed_bare_face": "each element's outermost atom lies at a depth of 0.0 Å for O and 1.0 Å for Zr", "note": "The lattice lengths are the unstrained crystal's, and the bare levels the strained film's.", "hse06_gap_eV": 5.69, "r2scan_rvv10_gap_without_spin_orbit_coupling_eV": 4.58, "spin_orbit_coupling_included": true, "bare_ionisation_energy_eV": 8.99, "bare_electron_affinity_eV": 3.3}, "fit": "2 cells of ZrO₂(001) on 1 of Ba₂HfS₄(001), with [1-10] along [010], in 24.2 Å² and 63 atoms; the film is strained by −3.2% and −3.2% in the plane and +1.7% along its normal", "values": {"valence_offset_eV": -2.29, "conduction_offset_eV": 1.78, "work_of_separation_J_per_m2": 0.82, "shortest_distance_across_A": 2.71, "interface_dipole_eV": 1.8, "alignment": "straddling (type I), with the lower conduction edge in Ba₂HfS₄ and the higher valence edge in Ba₂HfS₄"}, "standard_errors": {}, "definitions": {"valence_offset_eV": "The film's valence edge less the substrate's.", "conduction_offset_eV": "The film's conduction edge less the substrate's.", "work_of_separation_J_per_m2": "The energy to part the interface into two relaxed slabs, with the film still strained.", "shortest_distance_across_A": "The shortest distance between an atom of the substrate and one of the film.", "interface_dipole_eV": "How far joining raises the film's levels against the substrate's, from where a common vacuum level puts them."}, "search": ["the learned potential PET-MAD, with D3's dispersion, relaxed 32 placings, and has a work of separation of 0.89 J/m² for this one", "Ba₂HfS₄ ends, before relaxing and in one cell of its face, in S, Ba at 0.3 Å, HfS₂ at 2.6 Å", "ZrO₂ ends, before relaxing and in one cell of its face, in O, Zr at 1.0 Å, O at 2.1 Å, O at 2.6 Å"], "other_endings": [], "bonding": "shortest distance across 2.71 Å (Zr–S, the film's atom first); contacts within 1.17 times their covalent radii and 0.7 Å of both atoms' shortest: Zr–S 4.1 per nm² at 2.71 Å, O–Ba 8.3 per nm² at 2.82–2.83 Å", "structure": {"cell_A": [[4.922, 0.0, 0.0], [0.0, 4.922, 0.0], [0.0, 0.0, 56.0]], "symbols": "S Ba Hf S S Ba S S Ba Hf S S Ba S S Ba Hf S S Ba S O Zr O O Zr O O Zr O O Zr O O Zr O O Zr O O Zr O O Zr O O Zr O O Zr O O Zr O O Zr O O Zr O O Zr O", "substrate_atoms": 21, "positions_from_the_learned_potential_A": [[4.92, 4.92, 7.47], [2.46, 2.46, 7.88], [0.0, 4.92, 9.98], [2.46, 4.92, 10.03], [0.0, 2.46, 10.03], [2.46, 2.46, 12.26], [4.92, 4.92, 12.58], [2.46, 2.46, 15.33], [4.92, 4.92, 15.65], [2.46, 2.46, 17.89], [4.92, 2.46, 17.89], [2.46, 4.92, 17.89], [0.0, 0.0, 20.13], [2.46, 2.46, 20.45], [4.92, 4.92, 23.2], [2.46, 2.46, 23.52], [4.92, 4.92, 25.75], [2.46, 0.0, 25.74], [0.01, 2.46, 25.74], [2.47, 2.48, 28.05], [0.0, 4.92, 28.27], [0.98, 3.42, 48.53], [2.21, 2.19, 47.54], [3.45, 3.42, 46.54], [0.98, 3.42, 45.86], [2.2, 4.66, 44.85], [3.44, 3.43, 43.8], [0.98, 3.43, 43.23], [2.21, 2.2, 42.19], [3.44, 3.43, 41.12], [0.98, 3.43, 40.61], [2.21, 4.66, 39.54], [3.44, 3.43, 38.47], [0.98, 3.43, 37.97], [2.21, 2.2, 36.9], [3.41, 3.43, 35.85], [0.93, 3.49, 35.26], [2.19, 4.68, 34.25], [3.53, 3.52, 33.28], [1.12, 3.91, 32.3], [2.46, 2.45, 31.73], [3.52, 3.53, 30.43], [3.45, 0.96, 48.53], [4.67, 4.65, 47.54], [0.98, 0.96, 46.54], [3.44, 0.96, 45.86], [4.66, 2.2, 44.85], [0.98, 0.97, 43.8], [3.44, 0.97, 43.23], [4.67, 4.66, 42.19], [0.98, 0.97, 41.12], [3.44, 0.97, 40.61], [4.67, 2.2, 39.54], [0.98, 0.97, 38.47], [3.44, 0.97, 37.97], [4.67, 4.66, 36.9], [0.99, 0.98, 35.84], [3.5, 0.94, 35.26], [4.7, 2.18, 34.23], [1.45, 1.43, 33.35], [3.95, 1.13, 32.28], [0.01, 4.91, 30.98], [1.41, 1.39, 30.42]], "relaxed_positions_A": [[4.92, 4.92, 7.47], [2.46, 2.46, 7.88], [0.0, 4.92, 9.98], [2.46, 4.92, 10.03], [0.0, 2.46, 10.03], [2.46, 2.46, 12.26], [4.92, 4.92, 12.58], [2.46, 2.46, 15.33], [4.92, 4.92, 15.65], [2.46, 2.46, 17.89], [4.92, 2.46, 17.89], [2.46, 4.92, 17.89], [0.0, 0.0, 20.13], [2.46, 2.46, 20.45], [4.92, 4.92, 23.2], [2.46, 2.46, 23.52], [4.92, 4.92, 25.73], [2.46, 0.0, 25.75], [0.0, 2.46, 25.75], [2.47, 2.47, 28.05], [-0.0, 4.92, 28.28], [0.98, 3.43, 48.55], [2.21, 2.2, 47.55], [3.45, 3.42, 46.56], [0.98, 3.43, 45.88], [2.2, 4.66, 44.86], [3.44, 3.44, 43.82], [0.98, 3.44, 43.25], [2.21, 2.2, 42.2], [3.44, 3.44, 41.13], [0.98, 3.43, 40.63], [2.21, 4.67, 39.56], [3.44, 3.44, 38.49], [0.98, 3.44, 37.99], [2.21, 2.2, 36.91], [3.41, 3.43, 35.88], [0.94, 3.49, 35.28], [2.19, 4.69, 34.26], [3.52, 3.52, 33.3], [1.11, 3.91, 32.32], [2.45, 2.45, 31.74], [3.51, 3.52, 30.45], [3.45, 0.97, 48.55], [4.67, 4.66, 47.55], [0.98, 0.96, 46.56], [3.44, 0.96, 45.88], [4.66, 2.2, 44.86], [0.98, 0.98, 43.82], [3.44, 0.98, 43.25], [4.67, 4.66, 42.2], [0.98, 0.97, 41.13], [3.44, 0.97, 40.63], [4.67, 2.2, 39.56], [0.98, 0.98, 38.49], [3.44, 0.98, 37.99], [4.67, 4.66, 36.91], [1.0, 0.98, 35.87], [3.5, 0.95, 35.28], [4.7, 2.19, 34.24], [1.45, 1.43, 33.38], [3.93, 1.12, 32.31], [-0.0, 4.91, 30.99], [1.41, 1.39, 30.45]], "largest_force_eV_per_A": 0.032}, "notes_on_the_results": {"warnings": ["In the slab of ZrO₂, the elements' potentials have shifted from the bulk's by amounts that differ by 0.45 eV, and their mean places its edges."]}, "run_times": ["structure search with the learned potential PET-MAD and D3 (63 atoms): 128 s on 16 vCPUs (AMD EPYC).", "r²SCAN+rVV10 potentials and edges of a bulk crystal in our DFT code, 2 runs (6 to 7 atoms): 4 to 10 s each on 16 vCPUs (AMD EPYC).", "HSE06 band edges of a bulk crystal in our DFT code, 2 runs (6 to 7 atoms): 6 to 9 s each on 16 vCPUs (AMD EPYC).", "r²SCAN+rVV10 relaxation of a slab in our DFT code, 3 runs (21 to 63 atoms): 38 to 131 s each on 16 vCPUs (AMD EPYC).", "r²SCAN+rVV10 single point of a slab in our DFT code, 3 runs (21 to 63 atoms): 17 to 37 s each on 16 vCPUs (AMD EPYC)."]}